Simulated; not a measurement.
{"formula": "La4NiZn", "space_group": "F-43m", "property": "plasma frequency and Fermi velocity", "method": {"name": "r²SCAN", "program": "The DFT code and BoltzTraP2 26.3.1", "known_error": "In our tests on 28 metals, its plasma frequencies missed the measured ones by 13% in the median and were mostly too high, most of all in the magnets Fe and FeSn, at 1.7 and 2.6 times the measured."}, "notes": ["BoltzTraP2 interpolated the bands from 220 irreducible k-points. The sums over the Fermi surface are at 300 K, without spin–orbit coupling. The plasma frequency is Drude's, unscreened. All electrons are taken to have one mean free path λ, which isn't calculated. Correlations that make electrons heavier are left out."], "structure": {"cell": {"a": 13.93}, "sites": [["La", "16e", 0.0991, 0.0991, 0.0991], ["La", "24f", 0.3119, 0, 0], ["La", "24g", 0.5529, 0.25, 0.25], ["Ni", "16e", 0.8916, 0.8916, 0.8916], ["Zn", "16e", 0.3238, 0.3238, 0.3238]], "relaxed_in": "r²SCAN", "starting_structure": "a guess, made by putting other elements into a known structure and scaling its cell"}, "values": {"plasma_frequency_eV": 1.41, "rms_fermi_velocity_1e5_m_per_s": 1.64, "resistivity_times_mean_free_path_1e-16_ohm_m2": 43.7}, "ground_state": {"method": "r²SCAN", "program": "dft", "energy_above_hull_meV_per_atom": 22, "magnetic_order": "none"}, "notes_on_the_results": {"notes": ["On their own k-mesh, these sums have 0.79 states per eV and atom at the Fermi level."]}, "run_times": {"this_property": ["r²SCAN single point with band energies, 9 runs (24 atoms, 4×4×4 k-mesh): from 27 s (bands at 10 k-points) to 4.7 min (bands at 320 k-points) on 16 vCPUs, summing to 22 min.", "BoltzTraP2, band interpolation and Boltzmann transport, 5 runs (24 atoms, 15 bands): from 4 s (10 irreducible k-points) to 5 s (220 irreducible k-points) on 4 vCPUs (AMD EPYC), summing to 22 s.", "Together these used 5.8 vCPU-hours."]}}